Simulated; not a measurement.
{"formula": "NaSrAsO4", "space_group": "Pnma", "property": "effective masses", "method": {"name": "r²SCAN without spin–orbit coupling or phonons, as the bare bands' conductivity masses, averaged over each edge's carriers at 300 K", "program": "The DFT code and BoltzTraP2 26.3.1", "known_error": "We have no test on bands as narrow as its holes', whose masses depend strongly on the functional, and whose real carriers often hop as small polarons, while in our tests the electrons' masses of 12 semiconductors were 8% off HSE06's."}, "notes": ["A carrier's mass is the harmonic mean over directions.", "The distance to the next band is the least at one k-point, among the states within 0.1 eV of the edge.", "The remaining notes are on the crystal's structure and ground state.", "The gap in r²SCAN is typically 20 to 30% too narrow, by our tests."], "structure": {"cell": {"a": 11.94, "b": 6.987, "c": 5.26}, "sites": [["Na", "4a", 0, 0, 0], ["Sr", "4c", 0.219, 0.25, 0.477], ["As", "4c", 0.4095, 0.25, 0.9191], ["O", "4c", 0.0398, 0.25, 0.7061], ["O", "4c", 0.4073, 0.25, 0.2388], ["O", "8d", 0.1593, 0.5585, 0.2918]], "relaxed_in": "r²SCAN", "starting_structure": "a guess, made by putting other elements into another crystal's structure, and relaxing or resizing it with learned potentials"}, "values": {"electron_mass_mₑ": 0.49, "electron_masses_by_direction_mₑ": {"along c": 0.46, "along a": 0.48, "along b": 0.52}, "electron_density_of_states_mass_mₑ": 0.48, "effective_density_of_conduction_states_at_300_K_per_cm3": 8.4e+18, "conduction_bottom_at": "Γ", "distance_to_the_next_conduction_band_eV": 1.0, "hole_mass_mₑ": 7.2, "hole_masses_by_direction_mₑ": {"along b": 3.2, "along c": 18, "along a": 21}, "hole_density_of_states_mass_mₑ": 11, "effective_density_of_valence_states_at_300_K_per_cm3": 8.9e+20, "valence_top_at": "Γ", "distance_to_the_next_valence_band_eV": 0.0}, "ground_state": {"method": "r²SCAN", "program": "dft", "energy_above_hull_meV_per_atom": 0, "magnetic_order": "none"}, "run_times": {"this_property": ["r²SCAN single point with band energies, 5 runs (28 atoms, 24 k-points): from 7 s (bands at 30 k-points) to 68 s (bands at 320 k-points) on 16 vCPUs, summing to 3.5 min.", "BoltzTraP2, band interpolation and Boltzmann transport (28 atoms, 13 bands, 308 irreducible k-points): 4 s on 4 vCPUs (AMD EPYC).", "Together these used 57 vCPU-minutes."]}}